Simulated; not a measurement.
{"material": "Pnma Ir₂Si(010) on R-3c Al₂O₃(11-23)", "family": "metals on semiconductors and insulators", "design": {"substrate": "Al2O3", "film": "Ir2Si", "fit": 1}, "method": "One abrupt interface between two stoichiometric slabs in vacuum, at 0 K, with the film strained to the substrate. Indices are on the axes of each space group's standard setting. Each crystal was relaxed beforehand in r²SCAN+rVV10 in VASP. The learned potential PET-MAD ranked its faces and endings, and with D3 chose the arrangement, and but for magnetic metals and some other magnets set the film's thinning and inner displacements and each slab's far face, which DFT holds as they are. r²SCAN+rVV10 in our DFT code (PAW, 480 eV, dipole correction) relaxed up to 6 Å on each side of the interface, and the same atoms of each slab alone, for up to three pairs of endings. The values are those of the pair with the highest work of separation less the cost of its two cuts, which is the potential's less what the bare slabs gain in DFT. Band edges are those of the unstrained bulk crystals in HSE06, plus any spin–orbit shift from r²SCAN in VASP, lined up by the atoms' potentials in each slab's middle, and followed to the interface along any field there.", "check_against_measurements": {"summary": "The barriers were compared with published measurements on 249 pairs, whatever face was measured and with a pair's two barriers related by its measured gap, and were 0.45 eV off for electrons and 0.53 for holes (root mean square), with the largest misses on wide gaps. Their differences between two substrates under one metal beat predicting none, though for electrons only narrowly without the gaps of over 5 eV, but those between two metals on one substrate didn't: they were 0.44 eV off against 0.38, though 70% of those measured at 0.2 eV or more had the right sign. The works were compared with those of 62 pairs, mostly from liquid drops on ceramics or glass and then raised by 28% (the median by which the solid metals' calculated surface energies exceed their liquids' measured surface tensions), and were 0.76 J/m² too high on average, most of all on nitrides, SiC and diamond, and their differences were worse than predicting none (1.04 against 0.54 J/m²). The dipole is unchecked. Where two metals' barriers were calculated to differ by 0.65 eV or more, the measured difference was typically a third of that, so a ranking of metals is the calculation's, and may not hold in real contacts. The 25 electron barriers that were calculated at 0.6 eV or less, with 1.5 eV or more for holes, were 0.5 eV too low on average. About a fifth of the library was added after this comparison: most of its magnets, ordered alloys and semimetals, every crystal of over 24 atoms, and those with Pr, Nd or a noble gas. Eleven electron barriers with those metals, seven of them Cr's, were then 0.77 eV off, or 0.43 without Cr on BN, which was 2.2 eV too low. Three more were stopped unfinished.", "properties": {"electron barrier": {"bar": "missed, with an error in a change of substrate of 0.63 eV, against a bar of 0.40 and 1.31 for predicting no change", "least_change_taken_as_resolved": "0.65 eV"}, "hole barrier": {"bar": "missed, with an error in a change of substrate of 0.80 eV, against a bar of 0.40 and 1.71 for predicting no change", "least_change_taken_as_resolved": "0.8 eV"}}, "failed": {"a barrier's change between two metals on one substrate": "an error of 0.44 eV, against a bar of 0.40 and 0.38 for predicting no change", "work of separation": "an error in a change of 1.04 J/m², against a bar of 0.45 and 0.54 for predicting no change"}}, "known_limit": "Against measurements of liquid metals on crystals with a gap, this method's works of separation did worse than predicting no change. They are those of ideal, clean faces, and can be many times the measured ones, above all on diamond, SiC and nitrides. Our DFT code often warns that a k-mesh, which is shifted off Γ, lacks the crystal's symmetry. For 107 bulk crystals with that warning, the HSE06 gaps were within 0.1 eV of VASP's. Its effect on the slabs is untested.", "warnings": ["Nothing tests how far the two crystals would react in time, or whether this interface could be grown. Other faces, endings or oxygen contents can give very different values."], "caution": "Some of these results are doubtful; see the notes after them.", "substrate": {"formula": "Al2O3", "space_group": "R-3c", "lattice_lengths_A": [4.749, 4.749, 12.952], "face": "(11-23)", "cells_in_the_ending": 1, "outer_planes_before_relaxing": "Al, AlO₃ at 0.8 Å, AlO₃ at 1.1 Å, Al₂ at 2.0 Å (the cut goes through a plane of Al₂, and leaves it partly filled, with Al)", "on_the_relaxed_bare_face": "each element's outermost atom lies at a depth of 0.0 Å for O and 0.0 Å for Al", "hse06_gap_eV": 8.2, "r2scan_rvv10_gap_without_spin_orbit_coupling_eV": 7.18, "spin_orbit_coupling_included": false, "bare_ionisation_energy_eV": 7.59, "bare_electron_affinity_eV": -0.61}, "film": {"formula": "Ir2Si", "space_group": "Pnma", "lattice_lengths_A": [5.265, 3.976, 7.646], "face": "(010)", "cells_in_the_ending": 1, "outer_planes_before_relaxing": "Ir₄Si₂, Ir₄Si₂ at 2.0 Å", "on_the_relaxed_bare_face": "each element's outermost atom lies at a depth of 0.0 Å for Si and 0.1 Å for Ir", "note": "The lattice lengths are the unstrained crystal's, and the bare levels the strained film's.", "bare_work_function_eV": 5.19}, "fit": "2 cells of Ir₂Si(010) on 2 of Al₂O₃(11-23), with [100] along [01-1-1], in 81.1 Å² and 232 atoms; the film is strained by +4.4% and −3.6% in the plane and −0.4% along its normal", "values": {"electron_barrier_eV": 4.29, "hole_barrier_eV": 3.9, "work_of_separation_J_per_m2": 1.94, "shortest_distance_across_A": 1.76, "interface_dipole_eV": 1.51}, "standard_errors": {}, "definitions": {"electron_barrier_eV": "The substrate's conduction edge less the Fermi level.", "hole_barrier_eV": "The Fermi level less the substrate's valence edge.", "work_of_separation_J_per_m2": "The energy to part the interface into two relaxed slabs, with the film still strained.", "shortest_distance_across_A": "The shortest distance between an atom of the substrate and one of the film.", "interface_dipole_eV": "How far joining raises the film's levels against the substrate's, from where a common vacuum level puts them."}, "search": ["the learned potential PET-MAD, with D3's dispersion, relaxed 32 placings, and has a work of separation of 1.89 J/m² for this one", "Al₂O₃ ends, before relaxing and in one cell of its face, in Al, AlO₃ at 0.8 Å, AlO₃ at 1.1 Å, Al₂ at 2.0 Å (the cut goes through a plane of Al₂, and leaves it partly filled, with Al)", "Ir₂Si ends, before relaxing and in one cell of its face, in Ir₄Si₂, Ir₄Si₂ at 2.0 Å"], "other_endings": [], "bonding": "shortest distance across 1.76 Å (Si–O, the film's atom first); contacts within 1.17 times their covalent radii and 0.7 Å of both atoms' shortest: Si–O 2.5 per nm² at 1.76–1.78 Å, Ir–O 3.7 per nm² at 2.27–2.36 Å, Ir–Al 9.9 per nm² at 2.37–3.02 Å", "structure": {"cell_A": [[5.115, 0.0, 0.0], [-0.705, 15.849, 0.0], [0.0, 0.0, 40.96]], "symbols": "Al O Al O O Al O O O Al Al O O O Al Al O O O Al Al O O O Al Al O O O Al Al O O O Al Al O O O Al Al O O O Al Al O O O Al Al O Al O O Al O O O Al Al O O O Al Al O O O Al Al O O O Al Al O O O Al Al O Al O O Al O O O Al Al O O O Al Al O O O Al Al O O O Al Al O O O Al Al O O O Al Al O O O Al Al O O O Al Al O O O Al Al O Al O O Al O O O Al Al O O O Al Al O O O Al Al O O O Al Al O O O Al Ir Ir Ir Ir Si Si Ir Ir Ir Ir Si Si Ir Ir Ir Ir Si Si Ir Ir Ir Ir Si Si Ir Ir Ir Ir Si Si Ir Ir Ir Ir Si Si Ir Ir Ir Ir Si Si Ir Ir Ir Ir Si Si Ir Ir Ir Ir Si Si Ir Ir Ir Ir Si Si Ir Ir Ir Ir Si Si Ir Ir Ir Ir Si Si", "substrate_atoms": 160, "positions_from_the_learned_potential_A": [[4.42, 0.34, 6.74], [2.74, 0.62, 6.75], [2.48, 4.96, 7.1], [3.43, 3.36, 6.91], [4.1, 5.74, 6.94], [2.05, 2.3, 7.24], [1.08, 3.88, 7.02], [0.41, 1.46, 7.25], [1.6, 6.6, 7.17], [4.78, 6.99, 7.95], [4.71, 4.22, 7.93], [2.78, 4.92, 8.92], [3.49, 7.65, 9.06], [2.01, 2.16, 9.08], [0.25, 1.39, 9.11], [2.02, 6.52, 9.3], [3.9, 0.23, 9.18], [0.28, 5.72, 9.23], [4.57, 3.01, 9.4], [2.79, 3.53, 10.07], [2.47, 0.74, 10.3], [0.64, 1.24, 10.96], [1.32, 4.02, 11.12], [2.0, 6.44, 11.12], [0.21, 5.63, 11.12], [-0.12, 2.88, 11.35], [3.88, 4.5, 11.35], [3.21, 2.07, 11.35], [4.56, 7.27, 11.52], [2.77, 7.77, 12.16], [2.44, 5.01, 12.39], [0.65, 5.51, 13.03], [4.23, 0.36, 13.2], [4.91, 2.79, 13.2], [3.12, 1.98, 13.2], [-0.12, 7.15, 13.43], [1.68, 0.84, 13.43], [3.21, 6.34, 13.43], [2.35, 3.61, 13.6], [0.56, 4.11, 14.24], [0.23, 1.36, 14.47], [3.56, 1.86, 15.11], [4.23, 4.63, 15.28], [-0.21, 7.06, 15.28], [3.12, 6.25, 15.28], [2.79, 3.49, 15.51], [1.68, 5.11, 15.51], [1.0, 2.68, 15.51], [2.35, 7.88, 15.68], [3.47, 0.46, 16.32], [0.23, 5.63, 16.55], [3.56, 6.12, 17.19], [0.91, 2.59, 17.36], [2.03, 0.97, 17.36], [2.7, 3.4, 17.36], [2.8, 7.77, 17.62], [4.58, 1.45, 17.6], [1.01, 6.96, 17.61], [0.15, 4.23, 17.76], [3.46, 4.73, 18.41], [3.13, 1.96, 18.65], [1.36, 2.48, 19.29], [2.03, 5.27, 19.44], [2.71, 7.71, 19.51], [0.94, 6.87, 19.45], [0.58, 4.11, 19.62], [4.6, 5.77, 19.65], [3.9, 3.28, 19.66], [3.02, 0.56, 19.87], [1.25, 1.19, 20.62], [3.23, 6.27, 20.76], [1.41, 6.7, 21.44], [4.89, 1.53, 21.57], [0.45, 4.0, 21.39], [3.94, 3.17, 21.54], [3.53, 0.4, 21.74], [2.48, 1.98, 21.92], [3.98, 7.59, 21.82], [3.14, 4.79, 21.89], [1.42, 5.07, 22.32], [1.51, 8.26, 6.74], [-0.17, 8.54, 6.75], [-0.43, 12.88, 7.1], [0.52, 11.28, 6.91], [1.19, 13.66, 6.94], [4.25, 10.22, 7.24], [3.28, 11.81, 7.02], [2.61, 9.39, 7.25], [3.8, 14.53, 7.17], [1.87, 14.92, 7.95], [1.8, 12.15, 7.93], [-0.13, 12.84, 8.92], [0.58, 15.57, 9.06], [4.21, 10.09, 9.08], [2.46, 9.31, 9.11], [4.23, 14.44, 9.3], [0.99, 8.16, 9.18], [2.49, 13.64, 9.23], [1.66, 10.93, 9.4], [-0.12, 11.45, 10.07], [4.67, 8.66, 10.3], [2.84, 9.16, 10.96], [3.53, 11.94, 11.12], [4.2, 14.37, 11.12], [2.41, 13.56, 11.12], [2.09, 10.8, 11.35], [0.97, 12.42, 11.35], [0.3, 9.99, 11.35], [1.65, 15.19, 11.52], [-0.14, 15.69, 12.16], [-0.47, 12.94, 12.39], [2.85, 13.44, 13.03], [1.32, 8.29, 13.2], [2.0, 10.71, 13.2], [0.21, 9.9, 13.2], [2.09, 15.07, 13.43], [3.88, 8.77, 13.43], [0.3, 14.26, 13.43], [4.56, 11.54, 13.6], [2.77, 12.04, 14.24], [2.44, 9.28, 14.47], [0.65, 9.78, 15.11], [1.32, 12.55, 15.28], [2.0, 14.98, 15.28], [0.21, 14.17, 15.28], [-0.12, 11.42, 15.51], [3.88, 13.03, 15.51], [3.21, 10.61, 15.51], [-0.56, 15.81, 15.68], [0.56, 8.38, 16.32], [2.44, 13.55, 16.55], [0.65, 14.05, 17.19], [3.12, 10.52, 17.36], [4.23, 8.9, 17.36], [-0.21, 11.33, 17.36], [-0.11, 15.7, 17.61], [1.68, 9.38, 17.61], [3.21, 14.88, 17.59], [2.36, 12.14, 17.75], [0.56, 12.64, 18.38], [0.22, 9.87, 18.66], [3.56, 10.38, 19.32], [4.24, 13.18, 19.39], [-0.2, 15.63, 19.47], [3.11, 14.81, 19.41], [2.8, 12.04, 19.61], [1.67, 13.67, 19.6], [0.99, 11.21, 19.65], [0.16, 8.51, 19.91], [3.43, 9.07, 20.64], [0.25, 14.18, 20.64], [3.56, 14.61, 21.29], [1.96, 9.5, 21.66], [2.65, 11.98, 21.38], [1.05, 11.16, 21.49], [0.58, 8.31, 21.8], [-0.44, 10.07, 21.96], [1.02, 15.43, 21.81], [0.18, 12.76, 21.87], [3.55, 13.11, 22.35], [3.66, 0.77, 34.08], [1.11, 0.03, 34.15], [2.63, 5.81, 34.13], [0.25, 3.01, 34.12], [2.68, 3.03, 34.22], [-0.04, 5.64, 34.21], [3.64, 4.08, 32.22], [1.08, 4.78, 32.19], [3.93, 14.82, 32.18], [1.96, 1.87, 32.14], [4.69, 1.7, 32.2], [1.54, 15.08, 32.23], [3.65, 0.79, 30.23], [1.11, 0.02, 30.24], [2.67, 5.79, 30.21], [0.19, 3.03, 30.2], [2.59, 3.22, 30.22], [-0.05, 5.6, 30.22], [3.64, 4.04, 28.16], [1.05, 4.83, 28.16], [3.92, 14.88, 28.22], [1.94, 1.82, 28.3], [4.67, 1.6, 28.27], [1.5, 15.12, 28.25], [3.53, 0.73, 26.31], [1.01, 0.11, 26.2], [2.73, 5.99, 26.35], [0.24, 2.79, 26.32], [2.63, 3.08, 26.21], [-0.08, 5.77, 26.17], [3.89, 3.86, 24.36], [1.27, 4.6, 24.64], [3.6, 14.99, 24.25], [2.09, 1.74, 24.15], [4.8, 1.58, 24.23], [0.8, 15.38, 23.55], [3.31, 8.69, 34.08], [0.76, 7.95, 34.15], [2.28, 13.74, 34.13], [-0.11, 10.93, 34.12], [2.32, 10.95, 34.22], [-0.39, 13.56, 34.21], [3.29, 12.0, 32.22], [0.72, 12.7, 32.19], [4.28, 6.9, 32.18], [1.61, 9.79, 32.14], [4.34, 9.63, 32.2], [1.89, 7.16, 32.23], [3.3, 8.71, 30.23], [0.76, 7.94, 30.24], [2.32, 13.71, 30.21], [-0.16, 10.95, 30.2], [2.24, 11.14, 30.22], [-0.4, 13.53, 30.22], [3.25, 11.99, 28.14], [0.66, 12.73, 28.2], [4.33, 7.0, 28.28], [1.61, 9.74, 28.31], [4.33, 9.61, 28.26], [1.91, 7.21, 28.26], [3.29, 8.66, 26.36], [0.71, 8.05, 26.23], [2.16, 13.86, 26.31], [-0.08, 10.81, 26.3], [2.25, 10.86, 26.2], [-0.45, 13.55, 26.14], [3.39, 12.11, 24.57], [0.91, 13.17, 24.13], [4.19, 7.78, 24.03], [1.75, 9.5, 24.17], [4.42, 10.11, 23.74], [1.81, 7.01, 24.35]], "relaxed_positions_A": [[4.42, 0.34, 6.74], [2.74, 0.62, 6.75], [2.48, 4.96, 7.1], [3.43, 3.36, 6.91], [4.1, 5.74, 6.94], [2.05, 2.3, 7.24], [1.08, 3.88, 7.02], [0.41, 1.46, 7.25], [1.6, 6.6, 7.17], [4.78, 6.99, 7.95], [4.71, 4.22, 7.93], [2.78, 4.92, 8.92], [3.49, 7.65, 9.06], [2.01, 2.16, 9.08], [0.25, 1.39, 9.11], [2.02, 6.52, 9.3], [3.9, 0.23, 9.18], [0.28, 5.72, 9.23], [4.57, 3.01, 9.4], [2.79, 3.53, 10.07], [2.47, 0.74, 10.3], [0.64, 1.24, 10.96], [1.32, 4.02, 11.12], [2.0, 6.44, 11.12], [0.21, 5.63, 11.12], [-0.12, 2.88, 11.35], [3.88, 4.5, 11.35], [3.21, 2.07, 11.35], [4.56, 7.27, 11.52], [2.77, 7.77, 12.16], [2.44, 5.01, 12.39], [0.65, 5.51, 13.03], [4.23, 0.36, 13.2], [4.91, 2.79, 13.2], [3.12, 1.98, 13.2], [-0.12, 7.15, 13.43], [1.68, 0.84, 13.43], [3.21, 6.34, 13.43], [2.35, 3.61, 13.6], [0.56, 4.11, 14.24], [0.23, 1.36, 14.47], [3.56, 1.86, 15.11], [4.23, 4.63, 15.28], [-0.21, 7.06, 15.28], [3.12, 6.25, 15.28], [2.79, 3.49, 15.51], [1.68, 5.11, 15.51], [1.0, 2.68, 15.51], [2.35, 7.88, 15.68], [3.47, 0.46, 16.32], [0.23, 5.63, 16.55], [3.56, 6.12, 17.19], [0.91, 2.59, 17.36], [2.03, 0.97, 17.36], [2.7, 3.4, 17.36], [2.8, 7.76, 17.62], [4.58, 1.45, 17.6], [1.01, 6.96, 17.6], [0.15, 4.23, 17.76], [3.46, 4.72, 18.41], [3.13, 1.96, 18.65], [1.36, 2.47, 19.3], [2.03, 5.27, 19.44], [2.71, 7.71, 19.51], [0.95, 6.86, 19.45], [0.58, 4.11, 19.63], [4.6, 5.76, 19.65], [3.9, 3.29, 19.65], [3.02, 0.56, 19.88], [1.25, 1.19, 20.63], [3.24, 6.26, 20.76], [1.41, 6.7, 21.43], [4.89, 1.54, 21.56], [0.45, 4.0, 21.4], [3.93, 3.16, 21.53], [3.53, 0.41, 21.74], [2.48, 1.98, 21.93], [4.0, 7.58, 21.83], [3.13, 4.79, 21.88], [1.42, 5.08, 22.32], [1.51, 8.26, 6.74], [-0.17, 8.54, 6.75], [-0.43, 12.88, 7.1], [0.52, 11.28, 6.91], [1.19, 13.66, 6.94], [4.25, 10.22, 7.24], [3.28, 11.81, 7.02], [2.61, 9.39, 7.25], [3.8, 14.53, 7.17], [1.87, 14.92, 7.95], [1.8, 12.15, 7.93], [-0.13, 12.84, 8.92], [0.58, 15.57, 9.06], [4.21, 10.09, 9.08], [2.46, 9.31, 9.11], [4.23, 14.44, 9.3], [0.99, 8.16, 9.18], [2.49, 13.64, 9.23], [1.66, 10.93, 9.4], [-0.12, 11.45, 10.07], [4.67, 8.66, 10.3], [2.84, 9.16, 10.96], [3.53, 11.94, 11.12], [4.2, 14.37, 11.12], [2.41, 13.56, 11.12], [2.09, 10.8, 11.35], [0.97, 12.42, 11.35], [0.3, 9.99, 11.35], [1.65, 15.19, 11.52], [-0.14, 15.69, 12.16], [-0.47, 12.94, 12.39], [2.85, 13.44, 13.03], [1.32, 8.29, 13.2], [2.0, 10.71, 13.2], [0.21, 9.9, 13.2], [2.09, 15.07, 13.43], [3.88, 8.77, 13.43], [0.3, 14.26, 13.43], [4.56, 11.54, 13.6], [2.77, 12.04, 14.24], [2.44, 9.28, 14.47], [0.65, 9.78, 15.11], [1.32, 12.55, 15.28], [2.0, 14.98, 15.28], [0.21, 14.17, 15.28], [-0.12, 11.42, 15.51], [3.88, 13.03, 15.51], [3.21, 10.61, 15.51], [-0.56, 15.81, 15.68], [0.56, 8.38, 16.32], [2.44, 13.55, 16.55], [0.65, 14.05, 17.19], [3.12, 10.52, 17.36], [4.23, 8.9, 17.36], [-0.21, 11.33, 17.36], [-0.11, 15.7, 17.62], [1.68, 9.38, 17.61], [3.21, 14.88, 17.59], [2.36, 12.14, 17.75], [0.56, 12.65, 18.39], [0.22, 9.88, 18.66], [3.57, 10.38, 19.33], [4.24, 13.17, 19.4], [-0.2, 15.63, 19.48], [3.11, 14.8, 19.42], [2.8, 12.05, 19.62], [1.67, 13.67, 19.62], [0.99, 11.2, 19.66], [0.16, 8.51, 19.9], [3.43, 9.06, 20.64], [0.25, 14.18, 20.66], [3.56, 14.62, 21.3], [1.96, 9.49, 21.66], [2.66, 11.98, 21.39], [1.06, 11.16, 21.49], [0.59, 8.31, 21.75], [-0.42, 10.05, 21.99], [1.01, 15.44, 21.84], [0.19, 12.76, 21.9], [3.54, 13.11, 22.38], [3.64, 0.75, 34.13], [1.09, 0.01, 34.21], [2.61, 5.79, 34.19], [0.22, 2.99, 34.18], [2.65, 3.01, 34.27], [-0.06, 5.62, 34.27], [3.62, 4.05, 32.27], [1.05, 4.76, 32.25], [3.91, 14.8, 32.23], [1.94, 1.85, 32.19], [4.67, 1.68, 32.26], [1.52, 15.06, 32.29], [3.63, 0.77, 30.29], [1.08, -0.0, 30.3], [2.65, 5.77, 30.26], [0.17, 3.01, 30.26], [2.57, 3.2, 30.27], [-0.08, 5.58, 30.27], [3.62, 4.0, 28.23], [1.03, 4.82, 28.24], [3.85, 14.88, 28.27], [1.92, 1.77, 28.37], [4.68, 1.54, 28.31], [1.45, 15.1, 28.26], [3.5, 0.74, 26.35], [0.99, 0.05, 26.23], [2.72, 5.92, 26.37], [0.24, 2.83, 26.41], [2.61, 3.08, 26.29], [-0.1, 5.66, 26.26], [3.84, 3.86, 24.45], [1.23, 4.6, 24.62], [3.54, 15.0, 24.33], [2.02, 1.76, 24.21], [4.74, 1.59, 24.33], [0.71, 15.4, 23.57], [3.29, 8.67, 34.13], [0.74, 7.93, 34.21], [2.26, 13.71, 34.19], [-0.13, 10.91, 34.18], [2.3, 10.93, 34.27], [-0.42, 13.54, 34.27], [3.26, 11.98, 32.27], [0.7, 12.68, 32.25], [4.26, 6.87, 32.23], [1.58, 9.77, 32.19], [4.32, 9.61, 32.26], [1.87, 7.13, 32.29], [3.27, 8.69, 30.29], [0.73, 7.92, 30.3], [2.3, 13.69, 30.26], [-0.18, 10.93, 30.26], [2.22, 11.12, 30.27], [-0.43, 13.5, 30.27], [3.22, 11.95, 28.23], [0.63, 12.72, 28.27], [4.26, 6.99, 28.32], [1.56, 9.69, 28.36], [4.3, 9.6, 28.3], [1.88, 7.19, 28.29], [3.23, 8.65, 26.4], [0.65, 7.99, 26.29], [2.17, 13.74, 26.36], [-0.12, 10.83, 26.36], [2.22, 10.89, 26.29], [-0.45, 13.49, 26.17], [3.35, 12.06, 24.58], [0.85, 13.19, 24.13], [4.17, 7.75, 24.09], [1.72, 9.54, 24.26], [4.4, 10.09, 23.75], [1.8, 7.01, 24.41]], "largest_force_eV_per_A": 0.034}, "notes_on_the_results": {"warnings": ["Al₂O₃'s bare levels, and so the dipole, are those of its partly filled plane, and may be far from a real surface's. So may the line-up, where the crystals hardly bond."]}, "run_times": ["structure search with the learned potential PET-MAD and D3 (232 atoms): 629 s on 16 vCPUs (AMD EPYC).", "r²SCAN+rVV10 potentials and edges of a bulk crystal in our DFT code (10 atoms): 8 s on 16 vCPUs (AMD EPYC).", "HSE06 band edges of a bulk crystal in our DFT code (10 atoms): 20 s on 16 vCPUs (Intel Xeon).", "r²SCAN+rVV10 relaxation of a slab in our DFT code, 3 runs (72 to 232 atoms): 140 to 1,192 s each on 16 vCPUs (AMD EPYC).", "r²SCAN+rVV10 single point of a slab in our DFT code, 3 runs (72 to 232 atoms): 88 to 487 s each on 16 vCPUs (Intel Xeon)."]}